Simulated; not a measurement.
{"material": "amorphous Al₆₅Sc₂₂La₁₃ oxide", "family": "silicate, aluminate and oxynitride glasses", "design": {"Al": 65, "Mg": 0, "Sr": 0, "La": 13, "Y": 0, "Sc": 22, "Ta": 0, "Ti": 0, "nitrogen": 0}, "nominal_atomic_percent": {"Al": 26.0, "Sc": 8.8, "La": 5.2, "O": 60.0}, "method": "One small cell of this glass, which a learned potential quenched from the melt. r²SCAN in the DFT code relaxed the atoms without spin, in a cell whose volume the potential had set, and HSE06 was run on the result. A gap lies between a cell's highest filled and lowest empty levels at Γ, so tail and defect states count. The formation energy is from the elements' crystals and O₂ and N₂ molecules, with no correction. The quench is many orders of magnitude faster than any real melt's, and the glass has no hydrogen or pores, so a deposited film may be denser or lighter. This composition may crystallise or unmix when it is really melted.", "check_against_measurements": "None of these values has been checked against measurements.", "atoms_in_the_cell": {"Al": 21, "La": 4, "O": 48, "Sc": 7}, "shows_crystalline_order": false, "formation_energy_ev_per_atom": -3.334, "r2scan_gap_ev": 4.248, "hse06_gap_ev": 5.39, "relaxation": {"converged": true, "steps": 9, "energy_change_ev": -0.067, "largest_force_left_ev_per_angstrom": 0.039}, "structure_from_the_learned_potential": {"cubic_cell_side_angstrom": 9.994, "positions_angstrom": {"Al": [[1.81, 0.64, 3.334], [0.597, 2.821, 5.225], [0.363, 0.965, 7.878], [4.669, 0.041, 4.182], [1.838, 7.674, 0.638], [7.45, 8.193, 6.797], [0.598, 8.493, 5.646], [0.946, 5.132, 8.456], [0.45, 0.316, 0.59], [5.428, 3.819, 6.322], [2.173, 8.277, 7.942], [0.331, 7.752, 2.968], [7.842, 2.738, 6.685], [5.876, 4.378, 2.819], [3.077, 0.762, 9.877], [6.669, 5.481, 8.177], [2.754, 2.602, 7.632], [7.578, 9.864, 9.424], [5.259, 0.656, 7.201], [5.378, 1.756, 0.788], [1.644, 5.825, 5.44]], "La": [[1.853, 3.328, 1.131], [7.822, 6.274, 0.874], [8.032, 1.936, 3.124], [8.347, 5.585, 4.899]], "O": [[1.097, 9.127, 3.987], [2.089, 7.469, 6.293], [7.207, 4.379, 6.765], [8.854, 8.67, 5.92], [5.562, 4.005, 4.557], [1.586, 6.756, 9.001], [0.563, 5.187, 6.764], [6.45, 7.437, 5.457], [3.969, 7.777, 7.979], [4.665, 9.643, 5.907], [8.488, 7.421, 2.979], [6.186, 2.094, 6.671], [6.584, 9.494, 7.885], [3.383, 5.9, 4.799], [6.007, 2.719, 2.102], [3.616, 7.165, 0.725], [0.376, 8.628, 1.319], [1.269, 2.146, 6.711], [1.511, 4.176, 4.563], [8.905, 2.104, 7.868], [3.751, 3.203, 6.294], [9.445, 1.766, 1.23], [7.725, 6.854, 7.876], [3.875, 4.439, 2.477], [5.026, 5.271, 7.339], [3.413, 1.248, 3.866], [3.808, 1.163, 8.116], [1.438, 1.57, 9.244], [0.071, 4.416, 9.821], [1.615, 6.688, 2.181], [6.362, 0.132, 3.593], [2.252, 9.133, 9.553], [8.804, 2.975, 5.24], [7.336, 4.397, 9.452], [1.944, 0.8, 1.567], [7.037, 8.558, 0.503], [5.709, 6.291, 9.57], [0.619, 1.816, 3.794], [6.919, 1.455, 9.901], [7.771, 4.44, 2.873], [2.506, 4.182, 8.634], [4.382, 8.294, 3.728], [9.326, 9.973, 9.178], [0.396, 6.81, 4.594], [5.869, 6.244, 2.577], [1.093, 9.498, 7.121], [4.651, 0.105, 0.566], [3.782, 2.432, 0.387]], "Sc": [[5.11, 8.292, 9.795], [8.547, 2.894, 9.72], [4.313, 7.498, 5.841], [3.704, 6.506, 2.745], [6.575, 8.076, 3.465], [3.846, 5.859, 8.892], [3.482, 3.62, 4.316]]}}, "structure_relaxed_by_dft": {"cubic_cell_side_angstrom": 9.994, "positions_angstrom": {"Al": [[1.819, 0.637, 3.331], [0.607, 2.816, 5.205], [0.372, 0.98, 7.867], [4.669, 0.044, 4.165], [1.824, 7.659, 0.639], [7.454, 8.181, 6.807], [0.588, 8.49, 5.653], [0.953, 5.118, 8.451], [0.445, 0.276, 0.576], [5.435, 3.813, 6.332], [2.15, 8.274, 7.954], [0.328, 7.74, 2.982], [7.854, 2.748, 6.672], [5.88, 4.384, 2.827], [3.081, 0.757, 9.879], [6.677, 5.474, 8.185], [2.75, 2.584, 7.654], [7.568, 9.884, 9.398], [5.266, 0.655, 7.186], [5.372, 1.749, 0.803], [1.639, 5.828, 5.448]], "La": [[1.808, 3.296, 1.159], [7.843, 6.325, 0.866], [8.04, 1.941, 3.107], [8.369, 5.578, 4.909]], "O": [[1.086, 9.133, 3.983], [2.072, 7.465, 6.305], [7.215, 4.379, 6.765], [8.841, 8.673, 5.912], [5.553, 4.033, 4.57], [1.586, 6.744, 9.007], [0.546, 5.19, 6.766], [6.426, 7.433, 5.476], [3.96, 7.796, 7.993], [4.639, 9.661, 5.891], [8.479, 7.418, 3.006], [6.212, 2.078, 6.638], [6.579, 9.489, 7.871], [3.371, 5.919, 4.793], [6.017, 2.723, 2.108], [3.61, 7.165, 0.72], [0.333, 8.591, 1.314], [1.274, 2.138, 6.686], [1.518, 4.185, 4.571], [8.916, 2.129, 7.862], [3.766, 3.173, 6.304], [9.466, 1.772, 1.209], [7.743, 6.841, 7.875], [3.898, 4.452, 2.498], [5.035, 5.245, 7.376], [3.421, 1.253, 3.833], [3.843, 1.163, 8.138], [1.474, 1.597, 9.199], [0.077, 4.398, 9.815], [1.616, 6.688, 2.185], [6.365, 0.112, 3.599], [2.2, 9.141, 9.567], [8.816, 2.96, 5.224], [7.343, 4.406, 9.476], [1.927, 0.764, 1.557], [7.036, 8.578, 0.474], [5.722, 6.314, 9.568], [0.645, 1.844, 3.75], [6.91, 1.465, 9.894], [7.783, 4.432, 2.886], [2.524, 4.194, 8.611], [4.379, 8.287, 3.733], [9.32, 0.002, 9.159], [0.386, 6.81, 4.602], [5.88, 6.255, 2.583], [1.081, 9.498, 7.122], [4.642, 0.098, 0.597], [3.769, 2.424, 0.422]], "Sc": [[5.11, 8.288, 9.8], [8.541, 2.893, 9.701], [4.277, 7.52, 5.82], [3.706, 6.498, 2.739], [6.586, 8.077, 3.504], [3.855, 5.873, 8.905], [3.495, 3.626, 4.334]]}}, "run_times": ["a learned potential's quench at 7 K/ps in LAMMPS, 4 melts to a run, 4 runs (400 atoms): 2,613 to 4,777 s each on 4 vCPUs (AMD EPYC).", "a learned potential's quench of 6 small cells in LAMMPS (80 atoms): 295 s on 4 vCPUs (AMD EPYC).", "r²SCAN relaxation, 6 runs (80 atoms): 22 to 68 s each on 16 vCPUs (Intel Xeon).", "r²SCAN single point, 6 runs (80 atoms): 10 to 18 s each on 16 vCPUs (Intel Xeon).", "HSE06 single point, 6 runs (80 atoms): 17 to 36 s each on 16 vCPUs (Intel Xeon)."]}